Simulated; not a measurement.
{"title": "Rh dissolved in Ti₂AlC", "series": ["Guests in Ti₂AlC, between the sites", "Guests in Ti₂AlC, on the Al site", "Guests in Ti₂AlC, on the C site", "Guests in Ti₂AlC, on the Ti site", "Rh in conducting carbides, between the sites", "Rh in conducting carbides, on a metal's site", "Rh in conducting carbides, on a non-metal's site"], "method": "Plane-wave PAW DFT in our DFT code, in a neutral periodic cell of the ideal crystal, of fixed size, at 0 K, with no zero-point energy or spin–orbit coupling. The learned potential PET-OMat-S 1.0 proposed starting structures, and gives none of the values. r²SCAN relaxed them with quicker settings: a 2×2×2 k-mesh, a smearing of 0.2 eV, coarser grids, larger cores for a host's late metals, and plane waves that fade out around 390 eV. r²SCAN's energies are single points at those structures, on a 6×6×5 mesh (interpolated from a coarser one) with that cutoff at 450 eV and a search for lower electronic and magnetic states, and are extrapolated from a smearing of 0.1 eV to none. PBEsol, RPBE and optB86b-vdW gave single points on the coarse mesh, with spin only where r²SCAN has moments and with those structures stretched to each one's own lattice, and take r²SCAN's correction for the mesh.", "definitions": "A solution energy is that of putting one guest atom in the crystal, and is positive where that costs energy. The guest comes from face-centred cubic Rh. A removed host atom joins its own pure element (hexagonal close-packed Ti; face-centred cubic Al; diamond), so energies for different sites aren't for one equilibrium. A relaxation volume is by how much the defect would swell the crystal at a fixed shape (which the bulk modulus also assumes), from the cell's pressure. The strain energy is roughly what that swelling would take off the solution energy, and hasn't been taken off.", "known_errors": "These solution energies haven't been checked against measurements. In tests, a final mesh 1.6 times as dense moved 9 solution energies by 0.03 eV on average (0.9% of their size, and 0.06 eV at most). Cells of twice the size moved 15 solution energies by 0.05 eV on average (1.4% of their size, and 0.19 eV at most). VASP in our DFT code's place moved 9 solution energies by 0.01 eV on average (0.3% of their size, and 0.03 eV at most).", "host": {"name": "Ti₂AlC", "structure": "layered MAX phase", "space_group": "P6_3/mmc (194)", "r²SCAN lattice constants, Å": [3.055, 3.055, 13.717], "r²SCAN bulk modulus, GPa": 147, "supercell": "128 sites, at least 12.22 Å from their images", "formation energy, eV per atom": {"r²SCAN": -0.83, "PBEsol": -0.77, "RPBE": -0.74, "optB86b-vdW": -0.77}, "r²SCAN mean Bader charges, e": {"Ti": 1.45, "Al": -0.82, "C": -2.07}}, "sites": {"on the Ti site": {"solution energy, eV": {"against pure Ti": {"r²SCAN": 1.44, "PBEsol": 1.29, "RPBE": 1.31, "optB86b-vdW": 1.32}}, "agreement": "r²SCAN, PBEsol, RPBE and optB86b-vdW put it from 1.29 to 1.44 eV, a spread of 10% of r²SCAN's value.", "in r²SCAN": {"guest's nearest atoms' distances, Å": {"C": [2.18, 2.18, 2.19], "Al": [2.75, 2.75, 2.75]}, "guest's Bader charge, e": -0.89, "guest's Bader volume, Å³": 20.5, "guest's moment, μB": 0.0, "relaxation volume, Å³": -5.9, "those distances in the perfect crystal, Å": {"C": [2.1, 2.1, 2.1]}, "guest's distance from the site, Å": 0.11, "largest move of a host atom, Å": 0.06, "strain energy of the fixed cell, eV": 0.01, "atoms around the guest (x y z from it, Å)": "C -1.54 -0.89 1.27; C 1.54 -0.89 1.27; C 0.00 1.78 1.27; Al -1.48 0.85 -2.16; Al 1.48 0.85 -2.16; Al 0.00 -1.71 -2.16; Ti 0.00 -1.75 2.39; Ti -1.51 0.87 2.39; Ti 1.51 0.87 2.39; Ti -1.53 -2.64 0.10; Ti 1.53 -2.64 0.10; Ti -3.05 0.00 0.10; Ti -1.52 2.64 0.09; Ti 3.05 0.00 0.10; Ti 1.52 2.64 0.09"}}, "on the Al site": {"solution energy, eV": {"against pure Al": {"r²SCAN": 0.61, "PBEsol": 0.71, "RPBE": 0.57, "optB86b-vdW": 0.65}}, "agreement": "r²SCAN, PBEsol, RPBE and optB86b-vdW put it from 0.57 to 0.71 eV, a spread of 23% of r²SCAN's value.", "in r²SCAN": {"guest's nearest atoms' distances, Å": {"Ti": [2.85, 2.86, 2.86, 2.86, 2.87, 2.87], "Al": [2.96, 2.96, 2.97, 2.97, 2.99, 2.99]}, "guest's Bader charge, e": -1.85, "guest's Bader volume, Å³": 26.3, "guest's moment, μB": -0.04, "relaxation volume, Å³": -3.9, "those distances in the perfect crystal, Å": {"Ti": [2.89, 2.89, 2.89, 2.89, 2.89, 2.89], "Al": [3.05, 3.05, 3.05, 3.05, 3.05, 3.05]}, "guest's distance from the site, Å": 0.02, "largest move of a host atom, Å": 0.09, "strain energy of the fixed cell, eV": 0.0, "atoms around the guest (x y z from it, Å)": "Ti 0.00 1.72 2.27; Ti 0.00 1.72 -2.28; Ti -1.50 -0.88 2.27; Ti 1.51 -0.88 2.27; Ti 1.51 -0.88 -2.28; Ti -1.51 -0.89 -2.28; Al -1.51 2.54 0.00; Al 1.51 2.54 0.00; Al -2.97 0.01 0.00; Al 2.97 0.01 0.00; Al -1.46 -2.60 0.00; Al 1.46 -2.60 0.00"}}, "on the C site": {"solution energy, eV": {"against pure C": {"r²SCAN": 4.94, "PBEsol": 4.82, "RPBE": 4.53, "optB86b-vdW": 4.77}}, "agreement": "r²SCAN, PBEsol, RPBE and optB86b-vdW put it from 4.53 to 4.94 eV, a spread of 8% of r²SCAN's value.", "in r²SCAN": {"guest's nearest atoms' distances, Å": {"Ti": [2.22, 2.22, 2.23], "Al": [2.71, 2.72, 2.73]}, "guest's Bader charge, e": -2.33, "guest's Bader volume, Å³": 24.4, "guest's moment, μB": 0.0, "relaxation volume, Å³": 18.7, "those distances in the perfect crystal, Å": {"Ti": [2.1, 2.1, 2.1, 2.1, 2.1, 2.1]}, "guest's distance from the site, Å": 1.38, "largest move of a host atom, Å": 0.47, "strain energy of the fixed cell, eV": 0.09, "atoms around the guest (x y z from it, Å)": "Ti -1.93 -1.10 -0.13; Ti 1.93 -1.09 -0.13; Ti 0.01 2.23 -0.13; Al 0.01 -1.76 2.07; Al -1.52 0.90 2.07; Al 1.53 0.90 2.07; Ti 0.00 -1.74 -2.45; Ti -1.51 0.89 -2.45; Ti 1.52 0.89 -2.45; C -1.55 -2.67 -1.39; C 1.56 -2.66 -1.39; C -3.09 0.01 -1.40; C -1.54 2.69 -1.39; C 3.10 0.01 -1.40; C 1.55 2.69 -1.40"}}, "added, as an interstitial": {"solution energy, eV": {"r²SCAN": -0.27, "PBEsol": -0.1, "RPBE": -0.15, "optB86b-vdW": -0.16}, "agreement": "r²SCAN, PBEsol, RPBE and optB86b-vdW put it from -0.27 to -0.10 eV, a spread of 63% of r²SCAN's value.", "in r²SCAN": {"form": "The guest lies off the sites, 1.14 Å from the nearest. Empty or shared site: Al (1.1 Å from the guest). An atom of Al lies off the sites, 2.31 Å from the guest.", "guest's nearest atoms' distances, Å": {"Al": [2.31, 2.37, 2.52, 2.86], "Ti": [2.6, 2.6, 2.93, 2.93]}, "guest's moment, μB": 0.0, "relaxation volume, Å³": 9.5, "atoms around the guest (x y z from it, Å)": "Al 1.44 -1.80 0.00; Al -1.43 1.89 0.00; Al 1.90 1.65 0.00; Ti -1.24 -0.21 2.28; Ti -1.25 -0.21 -2.28; Al -2.65 -1.06 0.00; Ti 1.84 -0.21 2.27; Ti 1.84 -0.20 -2.27; Ti 0.29 2.40 2.26; Ti 0.29 2.40 -2.26", "strain energy of the fixed cell, eV": 0.02}}}, "run_times": ["r²SCAN relaxation of the perfect supercell, in our DFT code (128 atoms): 74 s on 16 vCPUs (AMD EPYC).", "r²SCAN single points at the full cutoff, on the fine mesh with a search for lower electronic states, and on the coarse mesh, in our DFT code (128 atoms): 404 s on 32 vCPUs (AMD EPYC).", "single points in PBEsol, RPBE, optB86b-vdW, in our DFT code (128 atoms): 131 s on 8 vCPUs (AMD EPYC).", "relaxations of a reference crystal or molecule in each functional, in our DFT code, 10 runs (1 to 8 atoms): 5 to 40 s each on 8 vCPUs (AMD EPYC).", "a search for single sites' forms with the learned potential PET-OMat-S 1.0, which only proposes structures, 3 runs (128 atoms): 76 to 201 s each on 4 vCPUs (AMD EPYC).", "r²SCAN relaxations of one site, in our DFT code, 3 runs (128 atoms): 247 to 894 s each on 8 vCPUs (AMD EPYC 9755).", "r²SCAN single points at the full cutoff, on the fine mesh with a search for lower electronic states, and on the coarse mesh, in our DFT code, 7 runs (128 to 129 atoms): 34 to 54 s each on one H100.", "single points in PBEsol, RPBE, optB86b-vdW, in our DFT code, 4 runs (128 to 129 atoms): 11 to 38 s each on one H100.", "a search for forms and paths with the learned potential PET-OMat-S 1.0, which only proposes structures (129 atoms): 1,018 s on 8 vCPUs (Intel Xeon).", "a stretch of the search for the lowest path, which is many r²SCAN relaxations and elastic bands, in our DFT code (129 atoms): 674 s on one H100."]}